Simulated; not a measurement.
{"material": "Pm-3n Nb₃Sn(100) on Pca2₁ Bi₂MoO₆(100)", "family": "metals on semiconductors and insulators", "design": {"substrate": "Bi2MoO6", "film": "Nb3Sn", "fit": 1}, "method": "One abrupt interface between two stoichiometric slabs in vacuum, at 0 K, with the film strained to the substrate. Indices are on the axes of each space group's standard setting. Each crystal was relaxed beforehand in r²SCAN+rVV10 in VASP. The learned potential PET-MAD ranked its faces and endings, and with D3 chose the arrangement, and but for magnetic metals and some other magnets set the film's thinning and inner displacements and each slab's far face, which DFT holds as they are. r²SCAN+rVV10 in our DFT code (PAW, 480 eV, dipole correction) relaxed up to 6 Å on each side of the interface, and the same atoms of each slab alone, for up to three pairs of endings. The values are those of the pair with the highest work of separation less the cost of its two cuts, which is the potential's less what the bare slabs gain in DFT. Band edges are those of the unstrained bulk crystals in HSE06, plus any spin–orbit shift from r²SCAN in VASP, lined up by the atoms' potentials in each slab's middle, and followed to the interface along any field there.", "check_against_measurements": {"summary": "The barriers were compared with published measurements on 249 pairs, whatever face was measured and with a pair's two barriers related by its measured gap, and were 0.45 eV off for electrons and 0.53 for holes (root mean square), with the largest misses on wide gaps. Their differences between two substrates under one metal beat predicting none, though for electrons only narrowly without the gaps of over 5 eV, but those between two metals on one substrate didn't: they were 0.44 eV off against 0.38, though 70% of those measured at 0.2 eV or more had the right sign. The works were compared with those of 62 pairs, mostly from liquid drops on ceramics or glass and then raised by 28% (the median by which the solid metals' calculated surface energies exceed their liquids' measured surface tensions), and were 0.76 J/m² too high on average, most of all on nitrides, SiC and diamond, and their differences were worse than predicting none (1.04 against 0.54 J/m²). The dipole is unchecked. Where two metals' barriers were calculated to differ by 0.65 eV or more, the measured difference was typically a third of that, so a ranking of metals is the calculation's, and may not hold in real contacts. The 25 electron barriers that were calculated at 0.6 eV or less, with 1.5 eV or more for holes, were 0.5 eV too low on average. About a fifth of the library was added after this comparison: most of its magnets, ordered alloys and semimetals, every crystal of over 24 atoms, and those with Pr, Nd or a noble gas. Eleven electron barriers with those metals, seven of them Cr's, were then 0.77 eV off, or 0.43 without Cr on BN, which was 2.2 eV too low. Three more were stopped unfinished.", "properties": {"electron barrier": {"bar": "missed, with an error in a change of substrate of 0.63 eV, against a bar of 0.40 and 1.31 for predicting no change", "least_change_taken_as_resolved": "0.65 eV"}, "hole barrier": {"bar": "missed, with an error in a change of substrate of 0.80 eV, against a bar of 0.40 and 1.71 for predicting no change", "least_change_taken_as_resolved": "0.8 eV"}}, "failed": {"a barrier's change between two metals on one substrate": "an error of 0.44 eV, against a bar of 0.40 and 0.38 for predicting no change", "work of separation": "an error in a change of 1.04 J/m², against a bar of 0.45 and 0.54 for predicting no change"}}, "known_limit": "Against measurements of liquid metals on crystals with a gap, this method's works of separation did worse than predicting no change. They are those of ideal, clean faces, and can be many times the measured ones, above all on diamond, SiC and nitrides.", "warnings": ["Only those faces of Bi₂MoO₆ that have small cells were tried, so it may have one of lower energy.", "Nothing tests how far the two crystals would react in time, or whether this interface could be grown. Other faces, endings or oxygen contents can give very different values."], "caution": "Some of these results are doubtful; see the notes after them.", "substrate": {"formula": "Bi2MoO6", "space_group": "Pca2_1", "lattice_lengths_A": [5.474, 16.184, 5.473], "face": "(100)", "cells_in_the_ending": 1, "outer_planes_before_relaxing": "O₃, O at 0.6 Å, Bi₂O₂ at 1.4 Å, Bi₂Mo₂ at 1.7 Å (the cut goes through a plane of O₆, and leaves it partly filled, with O₃)", "on_the_relaxed_bare_face": "each element's outermost atom lies at a depth of 0.0 Å for O, 0.9 Å for Bi and 1.3 Å for Mo", "hse06_gap_eV": 3.05, "r2scan_rvv10_gap_without_spin_orbit_coupling_eV": 2.25, "spin_orbit_coupling_included": true, "bare_ionisation_energy_eV": 7.58, "bare_electron_affinity_eV": 4.53}, "film": {"formula": "Nb3Sn", "space_group": "Pm-3n", "lattice_lengths_A": [5.291, 5.291, 5.291], "face": "(100)", "cells_in_the_ending": 1, "outer_planes_before_relaxing": "Nb, Nb₂Sn at 1.3 Å, Nb at 2.6 Å", "on_the_relaxed_bare_face": "each element's outermost atom lies at a depth of 0.0 Å for Nb and 1.0 Å for Sn", "note": "The lattice lengths are the unstrained crystal's, and the bare levels the strained film's.", "bare_work_function_eV": 3.69}, "fit": "3 cells of Nb₃Sn(100) on 1 of Bi₂MoO₆(100), with [010] along [001], in 88.6 Å² and 186 atoms; the film is strained by +3.4% and +1.9% in the plane and −1.9% along its normal", "values": {"electron_barrier_eV": 0.25, "hole_barrier_eV": 2.79, "work_of_separation_J_per_m2": 2.76, "shortest_distance_across_A": 1.94, "interface_dipole_eV": -1.09}, "standard_errors": {"electron_barrier_eV": 0.2, "hole_barrier_eV": 0.2, "interface_dipole_eV": 0.2}, "definitions": {"electron_barrier_eV": "The substrate's conduction edge less the Fermi level.", "hole_barrier_eV": "The Fermi level less the substrate's valence edge.", "work_of_separation_J_per_m2": "The energy to part the interface into two relaxed slabs, with the film still strained.", "shortest_distance_across_A": "The shortest distance between an atom of the substrate and one of the film.", "interface_dipole_eV": "How far joining raises the film's levels against the substrate's, from where a common vacuum level puts them.", "standard_errors": "Rough allowances for tied endings, a field in a slab, charge in r²SCAN's bands or a semimetal's gap on the k-mesh. They aren't statistical, and leave out the method's own error."}, "search": ["the learned potential PET-MAD, with D3's dispersion, relaxed 48 placings of 6 pairs of endings, and has a work of separation of 2.80 J/m² for this one", "Bi₂MoO₆ ends, before relaxing and in one cell of its face, in O₃, O at 0.6 Å, Bi₂O₂ at 1.4 Å, Bi₂Mo₂ at 1.7 Å (the cut goes through a plane of O₆, and leaves it partly filled, with O₃)", "Nb₃Sn ends, before relaxing and in one cell of its face, in Nb, Nb₂Sn at 1.3 Å, Nb at 2.6 Å"], "other_endings": ["in the same DFT with Bi₂MoO₆ ending in another arrangement of the same planes, which ranks 0.13 J/m² behind: electron barrier 0.23 eV, hole barrier 2.81 eV, dipole −1.25 eV and work of separation 2.63 J/m², with a bare ionisation energy of 7.75 eV for Bi₂MoO₆ and Nb–O nearest across (its joined cell's furthest atom, of O, moved 1.34 Å; less sure, for charge in r²SCAN's own bands, a rearranged joined cell and the start of a reaction or of mixing)", "in the same DFT with Bi₂MoO₆ ending in another arrangement of the same planes and Nb₃Sn ending in Nb₂Sn, Nb at 1.3 Å, Nb₂Sn at 2.6 Å, which ranks 0.57 J/m² behind: electron barrier 0.22 eV, hole barrier 2.83 eV, dipole −0.63 eV and work of separation 2.18 J/m², with a bare ionisation energy of 7.75 eV for Bi₂MoO₆, a bare work function of 4.29 eV for Nb₃Sn and Nb–O nearest across (its joined cell's furthest atom, of O, moved 1.44 Å; less sure, for charge in r²SCAN's own bands, a rearranged joined cell and the start of a reaction or of mixing)"], "bonding": "shortest distance across 1.94 Å (Nb–O, the film's atom first); contacts within 1.17 times their covalent radii and 0.7 Å of both atoms' shortest: Nb–O 13.5 per nm² at 1.94–2.21 Å, Sn–Bi 1.1 per nm² at 2.86 Å, Nb–Bi 1.1 per nm² at 3.04 Å", "structure": {"cell_A": [[5.473, 0.0, 0.0], [0.0, 16.184, 0.0], [0.0, 0.0, 46.08]], "symbols": "O O O O O O Bi Bi Mo Mo Bi Bi O O O O O O O O O O O O Bi Bi Mo Mo Bi Bi O O O O O O O O O O O O Bi Bi Mo Mo Bi Bi O O O O O O O O O O O O Bi Bi Mo Mo Bi Bi O O O O O O O O O O O O Bi Bi Mo Mo Bi Bi O O O O O O O O O O O O Bi Bi Mo Mo Bi Bi O O O O O O O O O O O O Bi Bi Mo Mo Bi Bi O O O O O O Nb Nb Sn Nb Nb Nb Sn Nb Nb Nb Sn Nb Nb Nb Sn Nb Nb Nb Sn Nb Nb Nb Sn Nb Nb Nb Sn Nb Nb Nb Sn Nb Nb Nb Sn Nb Nb Nb Sn Nb Nb Nb Sn Nb Nb Nb Sn Nb Nb Nb Sn Nb Nb Nb Sn Nb Nb Nb Sn Nb", "substrate_atoms": 126, "positions_from_the_learned_potential_A": [[1.39, 3.94, 7.05], [0.9, 16.09, 7.16], [3.59, 8.0, 7.13], [3.85, 11.9, 7.51], [0.73, 13.33, 7.46], [3.81, 5.18, 7.74], [2.24, 14.82, 8.03], [5.08, 6.89, 7.96], [2.51, 4.05, 8.33], [5.3, 12.09, 8.41], [2.87, 9.38, 8.62], [0.13, 1.26, 8.62], [0.44, 10.42, 8.59], [2.94, 2.34, 8.66], [1.53, 4.75, 9.65], [1.91, 12.65, 9.67], [1.55, 16.08, 9.73], [4.35, 7.99, 9.71], [1.62, 8.06, 9.83], [4.31, 16.15, 9.79], [4.7, 12.69, 9.99], [4.22, 4.33, 10.21], [0.61, 2.37, 10.71], [3.39, 10.49, 10.7], [2.8, 1.18, 11.05], [0.12, 9.24, 11.09], [2.81, 12.21, 11.12], [0.11, 4.09, 11.24], [2.71, 6.74, 11.29], [5.45, 14.88, 11.32], [0.56, 5.87, 11.66], [3.24, 13.93, 11.66], [1.5, 11.82, 12.23], [2.05, 3.77, 12.32], [1.56, 0.03, 12.49], [4.35, 8.11, 12.49], [1.61, 8.12, 12.6], [4.28, 0.02, 12.61], [4.77, 3.78, 12.8], [4.2, 11.85, 12.89], [0.51, 13.89, 13.55], [3.34, 5.83, 13.62], [2.75, 14.92, 13.81], [0.08, 6.83, 13.83], [2.84, 4.06, 13.88], [0.1, 12.13, 13.97], [2.81, 9.36, 14.02], [0.02, 1.27, 14.04], [0.6, 10.36, 14.23], [3.25, 2.29, 14.3], [1.47, 4.33, 14.96], [2.03, 12.4, 15.06], [1.55, 16.16, 15.24], [4.35, 8.06, 15.25], [1.61, 8.06, 15.33], [4.28, 16.16, 15.34], [4.77, 12.4, 15.53], [4.2, 4.33, 15.63], [0.51, 2.29, 16.29], [3.34, 10.36, 16.36], [2.75, 1.27, 16.55], [0.08, 9.36, 16.57], [2.84, 12.13, 16.61], [0.1, 4.06, 16.71], [2.81, 6.83, 16.76], [0.02, 14.92, 16.78], [0.6, 5.83, 16.96], [3.25, 13.89, 17.03], [1.47, 11.85, 17.7], [2.03, 3.78, 17.79], [1.55, 0.02, 17.98], [4.35, 8.12, 17.99], [1.61, 8.12, 18.07], [4.28, 0.02, 18.08], [4.77, 3.78, 18.27], [4.2, 11.85, 18.37], [0.51, 13.89, 19.03], [3.34, 5.83, 19.1], [2.75, 14.92, 19.29], [0.08, 6.83, 19.3], [2.84, 4.06, 19.35], [0.1, 12.13, 19.45], [2.81, 9.36, 19.49], [0.02, 1.27, 19.51], [0.6, 10.36, 19.7], [3.25, 2.29, 19.77], [1.47, 4.33, 20.43], [2.03, 12.4, 20.53], [1.56, 16.12, 20.78], [4.36, 8.1, 20.76], [1.63, 8.07, 20.83], [4.35, 16.12, 20.83], [4.67, 12.34, 21.05], [4.22, 4.46, 21.09], [0.5, 2.3, 21.73], [3.2, 10.47, 22.39], [2.89, 1.29, 22.0], [0.18, 9.32, 22.05], [2.97, 12.37, 22.06], [0.14, 4.07, 22.08], [2.87, 6.9, 22.3], [0.17, 15.17, 22.38], [0.82, 5.65, 22.57], [3.2, 14.03, 22.54], [1.43, 12.18, 23.4], [2.07, 3.21, 23.55], [1.62, 0.25, 23.48], [4.34, 8.23, 23.48], [1.65, 8.29, 23.49], [4.44, 0.43, 23.54], [4.71, 3.62, 23.66], [4.19, 12.12, 24.17], [0.43, 14.18, 25.07], [3.09, 5.77, 24.6], [3.1, 15.81, 26.0], [5.24, 6.76, 25.82], [3.08, 4.04, 24.83], [0.31, 12.36, 24.84], [3.02, 9.62, 24.39], [0.4, 1.67, 24.55], [0.6, 10.59, 25.56], [4.24, 3.3, 26.14], [1.68, 3.86, 26.03], [1.75, 7.91, 26.7], [0.35, 0.82, 26.97], [0.34, 12.69, 26.96], [1.67, 1.36, 38.7], [4.52, 1.37, 38.69], [3.09, 14.85, 39.03], [0.36, 14.86, 37.72], [3.09, 0.06, 36.37], [3.09, 13.49, 36.36], [0.36, 1.38, 36.2], [0.36, 14.87, 35.02], [1.75, 1.39, 33.72], [4.44, 1.39, 33.72], [3.1, 14.87, 33.72], [0.36, 14.86, 32.45], [3.08, 0.06, 31.1], [3.1, 13.45, 31.14], [0.33, 1.37, 31.12], [0.35, 14.85, 29.78], [1.67, 1.23, 28.54], [4.44, 1.3, 28.49], [3.08, 14.76, 28.66], [0.36, 14.86, 27.13], [1.67, 12.15, 38.7], [4.52, 12.16, 38.69], [3.09, 9.46, 39.03], [0.36, 9.47, 37.72], [3.09, 10.85, 36.37], [3.09, 8.1, 36.36], [0.36, 12.17, 36.2], [0.36, 9.47, 35.02], [1.75, 12.17, 33.72], [4.44, 12.17, 33.72], [3.1, 9.48, 33.72], [0.36, 9.47, 32.43], [3.11, 10.84, 31.1], [3.11, 8.14, 31.07], [0.37, 12.16, 31.16], [0.45, 9.51, 29.7], [1.7, 12.16, 28.57], [4.52, 12.21, 28.59], [3.24, 9.55, 28.43], [0.43, 9.32, 27.08], [1.67, 6.75, 38.7], [4.52, 6.76, 38.69], [3.09, 4.07, 39.03], [0.36, 4.07, 37.72], [3.09, 5.46, 36.37], [3.09, 2.7, 36.36], [0.36, 6.78, 36.2], [0.36, 4.08, 35.02], [1.75, 6.78, 33.72], [4.44, 6.78, 33.72], [3.1, 4.08, 33.72], [0.35, 4.07, 32.43], [3.12, 5.47, 31.17], [3.07, 2.69, 31.15], [0.4, 6.78, 31.14], [0.26, 4.04, 29.76], [1.68, 6.85, 28.44], [4.45, 6.72, 28.67], [2.95, 4.09, 28.63], [0.16, 4.28, 27.18]], "relaxed_positions_A": [[1.39, 3.94, 7.05], [0.9, 16.09, 7.16], [3.59, 8.0, 7.13], [3.85, 11.9, 7.51], [0.73, 13.33, 7.46], [3.81, 5.18, 7.74], [2.24, 14.82, 8.03], [5.08, 6.89, 7.96], [2.51, 4.05, 8.33], [5.3, 12.09, 8.41], [2.87, 9.38, 8.62], [0.13, 1.26, 8.62], [0.44, 10.42, 8.59], [2.94, 2.34, 8.66], [1.53, 4.75, 9.65], [1.91, 12.65, 9.67], [1.55, 16.08, 9.73], [4.35, 7.99, 9.71], [1.62, 8.06, 9.83], [4.31, 16.15, 9.79], [4.7, 12.69, 9.99], [4.22, 4.33, 10.21], [0.61, 2.37, 10.71], [3.39, 10.49, 10.7], [2.8, 1.18, 11.05], [0.12, 9.24, 11.09], [2.81, 12.21, 11.12], [0.11, 4.09, 11.24], [2.71, 6.74, 11.29], [5.45, 14.88, 11.32], [0.56, 5.87, 11.66], [3.24, 13.93, 11.66], [1.5, 11.82, 12.23], [2.05, 3.77, 12.32], [1.56, 0.03, 12.49], [4.35, 8.11, 12.49], [1.61, 8.12, 12.6], [4.28, 0.02, 12.61], [4.77, 3.78, 12.8], [4.2, 11.85, 12.89], [0.51, 13.89, 13.55], [3.34, 5.83, 13.62], [2.75, 14.92, 13.81], [0.08, 6.83, 13.83], [2.84, 4.06, 13.88], [0.1, 12.13, 13.97], [2.81, 9.36, 14.02], [0.02, 1.27, 14.04], [0.6, 10.36, 14.23], [3.25, 2.29, 14.3], [1.47, 4.33, 14.96], [2.03, 12.4, 15.06], [1.55, 16.16, 15.24], [4.35, 8.06, 15.25], [1.61, 8.06, 15.33], [4.28, 16.16, 15.34], [4.77, 12.4, 15.53], [4.2, 4.33, 15.63], [0.51, 2.29, 16.29], [3.34, 10.36, 16.36], [2.75, 1.27, 16.55], [0.08, 9.36, 16.57], [2.84, 12.13, 16.61], [0.1, 4.06, 16.71], [2.81, 6.83, 16.76], [0.02, 14.92, 16.78], [0.6, 5.83, 16.96], [3.25, 13.89, 17.03], [1.47, 11.85, 17.7], [2.03, 3.78, 17.79], [1.55, 0.02, 17.98], [4.35, 8.12, 17.99], [1.61, 8.12, 18.07], [4.28, 0.02, 18.08], [4.77, 3.78, 18.27], [4.2, 11.85, 18.37], [0.51, 13.89, 19.03], [3.34, 5.83, 19.1], [2.75, 14.92, 19.29], [0.08, 6.83, 19.3], [2.84, 4.06, 19.35], [0.1, 12.13, 19.45], [2.81, 9.36, 19.49], [0.02, 1.27, 19.51], [0.6, 10.36, 19.7], [3.25, 2.29, 19.77], [1.47, 4.33, 20.43], [2.03, 12.4, 20.53], [1.55, 16.12, 20.76], [4.37, 8.09, 20.74], [1.62, 8.06, 20.82], [4.34, 16.13, 20.82], [4.63, 12.36, 21.03], [4.21, 4.45, 21.05], [0.48, 2.29, 21.67], [3.04, 10.44, 22.33], [2.88, 1.31, 22.01], [0.19, 9.31, 22.03], [3.0, 12.39, 22.06], [0.14, 4.05, 22.07], [2.83, 6.86, 22.3], [0.16, 15.17, 22.36], [0.79, 5.65, 22.56], [3.15, 14.06, 22.55], [1.4, 12.19, 23.45], [1.97, 3.19, 23.55], [1.59, 0.27, 23.46], [4.29, 8.25, 23.44], [1.6, 8.25, 23.49], [4.44, 0.45, 23.51], [4.59, 3.58, 23.58], [4.2, 12.07, 24.04], [0.3, 14.17, 25.05], [3.09, 5.77, 24.56], [3.05, 15.82, 26.02], [5.22, 6.74, 25.78], [3.04, 4.03, 24.81], [0.27, 12.37, 24.84], [2.98, 9.62, 24.32], [0.37, 1.67, 24.56], [0.49, 10.59, 25.59], [4.2, 3.23, 26.09], [1.61, 3.92, 26.0], [1.69, 7.82, 26.71], [0.3, 0.78, 27.02], [0.35, 12.72, 26.98], [1.67, 1.39, 38.74], [4.52, 1.4, 38.73], [3.1, 14.89, 39.07], [0.36, 14.89, 37.76], [3.1, 0.09, 36.41], [3.1, 13.52, 36.4], [0.36, 1.41, 36.24], [0.36, 14.9, 35.06], [1.75, 1.42, 33.76], [4.44, 1.42, 33.76], [3.1, 14.9, 33.76], [0.36, 14.9, 32.51], [3.06, 0.07, 31.13], [3.11, 13.47, 31.2], [0.32, 1.39, 31.14], [0.35, 14.85, 29.83], [1.66, 1.23, 28.55], [4.41, 1.33, 28.51], [3.08, 14.77, 28.68], [0.34, 14.86, 27.14], [1.67, 12.18, 38.74], [4.52, 12.19, 38.73], [3.1, 9.49, 39.07], [0.36, 9.5, 37.76], [3.1, 10.88, 36.41], [3.1, 8.13, 36.4], [0.36, 12.2, 36.24], [0.36, 9.5, 35.06], [1.75, 12.21, 33.76], [4.44, 12.21, 33.76], [3.1, 9.51, 33.76], [0.37, 9.49, 32.49], [3.13, 10.84, 31.13], [3.12, 8.15, 31.12], [0.38, 12.19, 31.21], [0.46, 9.57, 29.71], [1.71, 12.18, 28.62], [4.54, 12.22, 28.63], [3.24, 9.57, 28.49], [0.4, 9.29, 27.06], [1.67, 6.79, 38.74], [4.52, 6.8, 38.73], [3.1, 4.1, 39.07], [0.36, 4.11, 37.76], [3.1, 5.49, 36.41], [3.1, 2.73, 36.4], [0.36, 6.81, 36.24], [0.36, 4.11, 35.06], [1.75, 6.81, 33.76], [4.44, 6.81, 33.76], [3.1, 4.11, 33.76], [0.35, 4.1, 32.48], [3.13, 5.5, 31.18], [3.07, 2.71, 31.22], [0.4, 6.81, 31.17], [0.24, 4.03, 29.78], [1.66, 6.86, 28.46], [4.41, 6.67, 28.72], [2.92, 4.06, 28.68], [0.1, 4.22, 27.18]], "largest_force_eV_per_A": 0.057}, "notes_on_the_results": {"warnings": ["Bi₂MoO₆'s bare levels, and so the dipole, are those of its partly filled plane, and may be far from a real surface's. So may the line-up, where the crystals hardly bond.", "The Fermi level has reached r²SCAN's own conduction band, whose carriers hold it back, so the barriers are less sure. The edges are read just behind the relaxed atoms.", "The joined cell has rearranged, moving an atom of O in Bi₂MoO₆ by 1.8 Å, and another search could end elsewhere.", "The crystals have begun to react or mix, and the values include that. These atoms have lost at least half of their shortest bonds to their own crystal, and are bonded to the other: 1 Bi of Bi₂MoO₆ (from O to Sn), 1 Bi of Bi₂MoO₆ (from O to Nb) and 2 O of Bi₂MoO₆ (from Bi to Nb)."]}, "run_times": ["structure search with the learned potential PET-MAD and D3 (186 atoms): 988 s on 16 vCPUs (AMD EPYC).", "r²SCAN+rVV10 potentials and edges of a bulk crystal in our DFT code (36 atoms): 11 s on 16 vCPUs (AMD EPYC).", "HSE06 band edges of a bulk crystal in our DFT code (36 atoms): 47 s on 60 vCPUs (AMD EPYC).", "r²SCAN+rVV10 relaxation of a slab in our DFT code, 7 runs (60 to 186 atoms): 174 to 2,459 s each on 16 vCPUs (AMD EPYC, Intel Xeon).", "r²SCAN+rVV10 single point of a slab in our DFT code, 3 runs (186 atoms): 223 to 307 s each on 60 vCPUs (Intel Xeon).", "r²SCAN+rVV10 single point of a slab in our DFT code, 4 runs (60 to 126 atoms): 56 to 196 s each on 16 vCPUs (Intel Xeon)."]}